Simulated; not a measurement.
{"series": "On the fivefold site of the (01-12) face of a trifluoride of corner-sharing octahedra, a metal atom takes 1 CO", "what_changes": "the compound", "about": "These values are gathered from the members' own records, and the series may have further members that aren't given here. A pair of members is compared in the methods that have both. The methods disagree on it if two put it in opposite orders, each by more than any stated margin, and it's otherwise too close to tell if one is within that margin. Signs are counted likewise. A percentage is null where the mean size is within the margin. Agreement between methods doesn't show that they're right.", "quantities": [{"quantity": "the energy to take up the last ligand, in eV", "methods_and_checks": ["A model of a step in thermal atomic layer etching. Materials and reagents are varied systematically, so this pair needn't be a known or workable etch. Each value is the energy of its equation's right side less the left, so a large positive one is a very unfavourable step. What isn't in square brackets is a gas. Each gas is the one written molecule, though some would condense or form dimers, as those of Al and Ga do strongly. Plane-wave PAW DFT, with no zero-point terms. Learned potentials proposed the structures, r²SCAN+rVV10 converged them, and any other method is a single point on those. RPBE has no dispersion term, so can put a state that dispersion binds, as it does a large adsorbed molecule, far too high. This sort of step hasn't been checked against measurements on surfaces. With two or more ligands on the atom, one search alone can miss a far lower form. "], "members": [{"member": "AlF₃", "note": "[surface] + CO → [Al with 1 CO].", "r²SCAN+rVV10": -1.01, "HSE06-D3(BJ)": -0.9, "rev-vdW-DF2": -0.87, "RPBE": -0.43, "ωB97M-V": -0.9}, {"member": "GaF₃", "note": "[surface] + CO → [Ga with 1 CO].", "r²SCAN+rVV10": -1.0, "HSE06-D3(BJ)": -0.84, "rev-vdW-DF2": -0.82, "RPBE": -0.33, "ωB97M-V": -0.87}], "agreement": {"margin": 0.03, "all methods but RPBE": {"on_each_member's_sign": {"agree": 2, "disagree": 0}, "on_each_pair's_order": {"agree": 0, "disagree": 0, "too_close_to_tell": 1}}, "all methods": {"on_each_member's_sign": {"agree": 2, "disagree": 0}, "on_each_pair's_order": {"agree": 0, "disagree": 0, "too_close_to_tell": 1}}, "HSE06-D3(BJ) against r²SCAN+rVV10": {"on_each_member's_sign": {"agree": 2, "disagree": 0}, "on_each_pair's_order": {"agree": 0, "disagree": 0, "too_close_to_tell": 1}, "mean_difference": 0.135, "mean_absolute_difference_as_percent_of_the_mean_size": 13.4, "mean_absolute_difference_in_changes_between_members_as_percent_of_their_mean_size": null}, "rev-vdW-DF2 against r²SCAN+rVV10": {"on_each_member's_sign": {"agree": 2, "disagree": 0}, "on_each_pair's_order": {"agree": 0, "disagree": 0, "too_close_to_tell": 1}, "mean_difference": 0.16, "mean_absolute_difference_as_percent_of_the_mean_size": 15.9, "mean_absolute_difference_in_changes_between_members_as_percent_of_their_mean_size": null}, "ωB97M-V against r²SCAN+rVV10": {"on_each_member's_sign": {"agree": 2, "disagree": 0}, "on_each_pair's_order": {"agree": 0, "disagree": 0, "too_close_to_tell": 1}, "mean_difference": 0.12, "mean_absolute_difference_as_percent_of_the_mean_size": 11.9, "mean_absolute_difference_in_changes_between_members_as_percent_of_their_mean_size": null}, "RPBE against r²SCAN+rVV10": {"on_each_member's_sign": {"agree": 2, "disagree": 0}, "on_each_pair's_order": {"agree": 0, "disagree": 0, "too_close_to_tell": 1}, "mean_difference": 0.625, "mean_absolute_difference_as_percent_of_the_mean_size": 62.2, "mean_absolute_difference_in_changes_between_members_as_percent_of_their_mean_size": null}}}, {"quantity": "the energy for the atom to leave with its ligands, in eV", "methods_and_checks": ["A model of a step in thermal atomic layer etching. Materials and reagents are varied systematically, so this pair needn't be a known or workable etch. Each value is the energy of its equation's right side less the left, so a large positive one is a very unfavourable step. What isn't in square brackets is a gas. Each gas is the one written molecule, though some would condense or form dimers, as those of Al and Ga do strongly. Plane-wave PAW DFT, with no zero-point terms. Learned potentials proposed the structures, r²SCAN+rVV10 converged them, and any other method is a single point on those. RPBE has no dispersion term, so can put a state that dispersion binds, as it does a large adsorbed molecule, far too high. This sort of step hasn't been checked against measurements on surfaces. With two or more ligands on the atom, one search alone can miss a far lower form. "], "members": [{"member": "AlF₃", "note": "[Al with 1 CO] → [vacancy] + AlF₃(CO). In r²SCAN+rVV10 the vacancy can heal by 0.7 eV.", "r²SCAN+rVV10": 5.96, "HSE06-D3(BJ)": 5.44, "rev-vdW-DF2": 4.99, "RPBE": 3.15, "ωB97M-V": 5.74}, {"member": "GaF₃", "note": "[Ga with 1 CO] → [vacancy] + GaF₃(CO). In r²SCAN+rVV10 the vacancy can heal by 1.1 eV.", "r²SCAN+rVV10": 5.14, "HSE06-D3(BJ)": 4.53, "rev-vdW-DF2": 4.07, "RPBE": 2.28, "ωB97M-V": 4.9}], "agreement": {"margin": 0.03, "all methods but RPBE": {"on_each_member's_sign": {"agree": 2, "disagree": 0}, "on_each_pair's_order": {"agree": 1, "disagree": 0}}, "all methods": {"on_each_member's_sign": {"agree": 2, "disagree": 0}, "on_each_pair's_order": {"agree": 1, "disagree": 0}}, "HSE06-D3(BJ) against r²SCAN+rVV10": {"on_each_member's_sign": {"agree": 2, "disagree": 0}, "on_each_pair's_order": {"agree": 1, "disagree": 0}, "mean_difference": -0.565, "mean_absolute_difference_as_percent_of_the_mean_size": 10.2, "mean_absolute_difference_in_changes_between_members_as_percent_of_their_mean_size": 11.0}, "rev-vdW-DF2 against r²SCAN+rVV10": {"on_each_member's_sign": {"agree": 2, "disagree": 0}, "on_each_pair's_order": {"agree": 1, "disagree": 0}, "mean_difference": -1.02, "mean_absolute_difference_as_percent_of_the_mean_size": 18.4, "mean_absolute_difference_in_changes_between_members_as_percent_of_their_mean_size": 12.2}, "ωB97M-V against r²SCAN+rVV10": {"on_each_member's_sign": {"agree": 2, "disagree": 0}, "on_each_pair's_order": {"agree": 1, "disagree": 0}, "mean_difference": -0.23, "mean_absolute_difference_as_percent_of_the_mean_size": 4.1, "mean_absolute_difference_in_changes_between_members_as_percent_of_their_mean_size": 2.4}, "RPBE against r²SCAN+rVV10": {"on_each_member's_sign": {"agree": 2, "disagree": 0}, "on_each_pair's_order": {"agree": 1, "disagree": 0}, "mean_difference": -2.83, "mean_absolute_difference_as_percent_of_the_mean_size": 51.1, "mean_absolute_difference_in_changes_between_members_as_percent_of_their_mean_size": 6.1}}}, {"quantity": "the energy of the whole removal from this site, in eV", "methods_and_checks": ["A model of a step in thermal atomic layer etching. Materials and reagents are varied systematically, so this pair needn't be a known or workable etch. Each value is the energy of its equation's right side less the left, so a large positive one is a very unfavourable step. What isn't in square brackets is a gas. Each gas is the one written molecule, though some would condense or form dimers, as those of Al and Ga do strongly. Plane-wave PAW DFT, with no zero-point terms. Learned potentials proposed the structures, r²SCAN+rVV10 converged them, and any other method is a single point on those. RPBE has no dispersion term, so can put a state that dispersion binds, as it does a large adsorbed molecule, far too high. This sort of step hasn't been checked against measurements on surfaces. With two or more ligands on the atom, one search alone can miss a far lower form. "], "members": [{"member": "AlF₃", "note": "[surface] + CO → [vacancy] + AlF₃(CO). In r²SCAN+rVV10 the vacancy can heal by 0.7 eV.", "r²SCAN+rVV10": 4.95, "HSE06-D3(BJ)": 4.54, "rev-vdW-DF2": 4.12, "RPBE": 2.73, "ωB97M-V": 4.84}, {"member": "GaF₃", "note": "[surface] + CO → [vacancy] + GaF₃(CO). In r²SCAN+rVV10 the vacancy can heal by 1.1 eV.", "r²SCAN+rVV10": 4.14, "HSE06-D3(BJ)": 3.68, "rev-vdW-DF2": 3.24, "RPBE": 1.94, "ωB97M-V": 4.04}], "agreement": {"margin": 0.03, "all methods but RPBE": {"on_each_member's_sign": {"agree": 2, "disagree": 0}, "on_each_pair's_order": {"agree": 1, "disagree": 0}}, "all methods": {"on_each_member's_sign": {"agree": 2, "disagree": 0}, "on_each_pair's_order": {"agree": 1, "disagree": 0}}, "HSE06-D3(BJ) against r²SCAN+rVV10": {"on_each_member's_sign": {"agree": 2, "disagree": 0}, "on_each_pair's_order": {"agree": 1, "disagree": 0}, "mean_difference": -0.435, "mean_absolute_difference_as_percent_of_the_mean_size": 9.6, "mean_absolute_difference_in_changes_between_members_as_percent_of_their_mean_size": 6.2}, "rev-vdW-DF2 against r²SCAN+rVV10": {"on_each_member's_sign": {"agree": 2, "disagree": 0}, "on_each_pair's_order": {"agree": 1, "disagree": 0}, "mean_difference": -0.865, "mean_absolute_difference_as_percent_of_the_mean_size": 19.0, "mean_absolute_difference_in_changes_between_members_as_percent_of_their_mean_size": 8.6}, "ωB97M-V against r²SCAN+rVV10": {"on_each_member's_sign": {"agree": 2, "disagree": 0}, "on_each_pair's_order": {"agree": 1, "disagree": 0}, "mean_difference": -0.105, "mean_absolute_difference_as_percent_of_the_mean_size": 2.3, "mean_absolute_difference_in_changes_between_members_as_percent_of_their_mean_size": 1.2}, "RPBE against r²SCAN+rVV10": {"on_each_member's_sign": {"agree": 2, "disagree": 0}, "on_each_pair's_order": {"agree": 1, "disagree": 0}, "mean_difference": -2.21, "mean_absolute_difference_as_percent_of_the_mean_size": 48.6, "mean_absolute_difference_in_changes_between_members_as_percent_of_their_mean_size": 2.5}}}, {"quantity": "the energy of the whole removal from the bulk crystal, in eV", "methods_and_checks": ["A model of a step in thermal atomic layer etching. Materials and reagents are varied systematically, so this pair needn't be a known or workable etch. Each value is the energy of its equation's right side less the left, so a large positive one is a very unfavourable step. What isn't in square brackets is a gas. Each gas is the one written molecule, though some would condense or form dimers, as those of Al and Ga do strongly. Plane-wave PAW DFT, with no zero-point terms. Learned potentials proposed the structures, r²SCAN+rVV10 converged them, and any other method is a single point on those. RPBE has no dispersion term, so can put a state that dispersion binds, as it does a large adsorbed molecule, far too high. This sort of step hasn't been checked against measurements on surfaces. With two or more ligands on the atom, one search alone can miss a far lower form. "], "members": [{"member": "AlF₃", "note": "[Al's share of the crystal] + CO → AlF₃(CO).", "r²SCAN+rVV10": 2.69, "HSE06-D3(BJ)": 2.45, "rev-vdW-DF2": 2.19, "RPBE": 1.3, "ωB97M-V": 2.63}, {"member": "GaF₃", "note": "[Ga's share of the crystal] + CO → GaF₃(CO).", "r²SCAN+rVV10": 2.31, "HSE06-D3(BJ)": 1.98, "rev-vdW-DF2": 1.72, "RPBE": 0.8, "ωB97M-V": 2.24}], "agreement": {"margin": 0.03, "all methods but RPBE": {"on_each_member's_sign": {"agree": 2, "disagree": 0}, "on_each_pair's_order": {"agree": 1, "disagree": 0}}, "all methods": {"on_each_member's_sign": {"agree": 2, "disagree": 0}, "on_each_pair's_order": {"agree": 1, "disagree": 0}}, "HSE06-D3(BJ) against r²SCAN+rVV10": {"on_each_member's_sign": {"agree": 2, "disagree": 0}, "on_each_pair's_order": {"agree": 1, "disagree": 0}, "mean_difference": -0.285, "mean_absolute_difference_as_percent_of_the_mean_size": 11.4, "mean_absolute_difference_in_changes_between_members_as_percent_of_their_mean_size": 23.7}, "rev-vdW-DF2 against r²SCAN+rVV10": {"on_each_member's_sign": {"agree": 2, "disagree": 0}, "on_each_pair's_order": {"agree": 1, "disagree": 0}, "mean_difference": -0.545, "mean_absolute_difference_as_percent_of_the_mean_size": 21.8, "mean_absolute_difference_in_changes_between_members_as_percent_of_their_mean_size": 23.7}, "ωB97M-V against r²SCAN+rVV10": {"on_each_member's_sign": {"agree": 2, "disagree": 0}, "on_each_pair's_order": {"agree": 1, "disagree": 0}, "mean_difference": -0.065, "mean_absolute_difference_as_percent_of_the_mean_size": 2.6, "mean_absolute_difference_in_changes_between_members_as_percent_of_their_mean_size": 2.6}, "RPBE against r²SCAN+rVV10": {"on_each_member's_sign": {"agree": 2, "disagree": 0}, "on_each_pair's_order": {"agree": 1, "disagree": 0}, "mean_difference": -1.45, "mean_absolute_difference_as_percent_of_the_mean_size": 58.0, "mean_absolute_difference_in_changes_between_members_as_percent_of_their_mean_size": 31.6}}}]}